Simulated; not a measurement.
{"formula": "Rb2K5O2I3", "space_group": "I4/mmm", "property": "orbital make-up of the electronic states", "method": {"name": "r²SCAN+rVV10, with Löwdin's projections of the states", "program": "our DFT code", "known_error": "In our tests on 61 crystals, our DFT code and VASP agreed within 0.05 eV on a centre and 1 point on a share nine times in ten, but another choice of orbitals often changes a share by 10 to 60% of itself, and typically moves a centre by 0.1 eV, or by 0.3 for an early metal's d and 0.7 for a metal's p."}, "notes": ["Our DFT code projects the states on free atoms' orbitals, made orthogonal by Löwdin's method, and our own script averages over energy, so counts and shares are approximate.", "A shell's centre is the mean energy of the middle 80% of its filled states, over all its element's atoms, and its marks are the means around their 10% and 90% points. Its count includes its share of the bonds, so a formally empty shell has one too.", "What a shell has below the lowest energy that is counted, as in the 2s bands of N, O and F, is left out, so its count can be short.", "Energies are from the valence-band top, and states are counted down to −12 eV, or −17 for Rb 4p and K 3p. A shell may have gaps between its marks, so its centre is a mean and needn't be a level. Weight in a distant band can pull a mark far out, and the centre too.", "The shares of the highest filled and the lowest empty state are means over any states that are degenerate with them. Those within 0.3 eV can differ, since a flatter band nearby can outweigh that state.", "These states are calculated without spin–orbit coupling, which would split I 5p and Rb 4p.", "The remaining notes are on the crystal's structure and ground state.", "The gap in r²SCAN+rVV10 is typically 20 to 30% too narrow, by our tests."], "caution": "Some of these results are doubtful; see the notes after them.", "structure": {"cell": {"a": 5.274, "c": 28.43}, "sites": [["Rb", "4e", 0, 0, 0.1868], ["K", "2a", 0, 0, 0], ["K", "8g", 0, 0.5, 0.0919], ["O", "4e", 0, 0, 0.0926], ["I", "2b", 0, 0, 0.5], ["I", "4e", 0, 0, 0.3187]], "relaxed_in": "r²SCAN+rVV10", "starting_structure": "a guess, made by putting other elements into another crystal's structure, and relaxing or resizing it with learned potentials"}, "values": {"filled_shells": {"Rb 4p": {"electrons_per_atom": 6.0, "centre_eV": -11.78, "lower_mark_eV": -11.9, "upper_mark_eV": -11.5}, "K 3p": {"electrons_per_atom": 6.0, "centre_eV": -13.98, "lower_mark_eV": -14.4, "upper_mark_eV": -13.5}, "O 2p": {"electrons_per_atom": 5.4, "centre_eV": -0.41, "lower_mark_eV": -0.7, "upper_mark_eV": -0.1}, "I 5p": {"electrons_per_atom": 5.7, "centre_eV": -3.64, "lower_mark_eV": -4.0, "upper_mark_eV": -3.4}}, "shares_within_0.3_eV_of_the_valence_band_top_percent": {"O 2p": 92, "the rest": 8}, "shares_within_0.3_eV_of_the_conduction_band_bottom_percent": {"I 5p": 2, "O 2p": 1, "the rest": 97}, "shares_of_the_highest_filled_state_percent": {"O 2p": 95, "the rest": 5}, "shares_of_the_lowest_empty_state_percent": {"the rest": 100}}, "ground_state": {"method": "r²SCAN+rVV10", "program": "our DFT code", "energy_above_hull_meV_per_atom": 0, "magnetic_order": "none"}, "notes_on_the_results": {"notes": ["The highest energy at which Rb 4p holds most of the states is −11.48 eV, and the next band begins 7.30 eV above that. The highest energy at which K 3p holds most of the states is −13.13 eV, and the next band begins 1.15 eV above that.", "The rest of the states lies in shells that aren't named, such as most elements' outer s, or in no orbital, as between the atoms. At the conduction-band bottom it is so large that the named shells are a poor description. Most metals' empty p shells aren't projected on, so their neighbours' counts and shares take in part of that weight."]}, "run_times": {"this_property": ["Our DFT code, r²SCAN+rVV10 single point with density of states (12 atoms, 5×5×5 k-mesh, 11×11×11 k-mesh for the density of states): 34 s on 16 vCPUs (Intel Xeon)."]}}